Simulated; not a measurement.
{"series": "Thermal ALD on Ni(111) from Ni(CH2CHCH2)Cp", "what_changes": "the co-reactant", "about": "These values are gathered from the members' own records, and the series may have further members that aren't given here. A pair of members is compared in the methods that have both. The methods disagree on it if two put it in opposite orders, each by more than any stated margin, and it's otherwise too close to tell if one is within that margin. Signs are counted likewise. A percentage is null where the mean size is within the margin. Agreement between methods doesn't show that they're right.", "quantities": [{"quantity": "the lowest temperature at which the film grows, limited or not, in K", "methods_and_checks": ["Our own mean-field simulations of thermal ALD on one face of the film, every 25 °C from 50 to 650 °C, with rate constants from plane-wave DFT: rev-vdW-DF2's structures and vibrations, and each functional's single points. Doses are 10 Pa of the precursor for 2 s and 100 Pa of each co-reactant for 10 s. optB88-vdW is close kin to rev-vdW-DF2, and RPBE has no dispersion, which can give a molecule a false barrier to landing. The model has only the film's own surface and buries free carbon only where a quantity says so, so it can miss the decomposition that ends a real window. It assumes that by-products never return, so that an uphill cycle can run, that a dose of Si or B limits itself, and that just one layer of a compound film can react in a cycle, and mixes freely. It also assumes that H and a co-reactant's own species don't crowd the precursor's, though in DFT's layers they do. Many windows rest on that, so a note gives rev-vdW-DF2's value with shared crowding where it differs. Each cycle has its own list of steps, whose choice can change a carbon-bearing precursor's growth hundreds of times, and decide whether there is any. A full layer can jam, since a step's products need their whole size in it, which can give a false lack of growth. Growth can be very sensitive to those sizes: making one residue 7% smaller cut one cycle's a hundredfold, and giving fragments that differ only in H their own sizes, in place of one, moved some onsets by over 200 K, in several functionals alike. Growth counts as the film's where it's near its composition, the precursor doesn't go on depositing with its residues, and no one foreign solid stays favoured, with over one atom a nm² of its foreign elements on the face, through all the doses (in unlimited growth, the precursor's) of the last cycle, or of most of the last ones where they swing. One usually is after some dose, so a real film may be impure. Growth doesn't count as self-limited where a longer dose of the precursor, or of a co-reactant with Al or Zn, was found to raise the deposit steeply, to several layers. All four functionals put every checked deposition from a halide, a carbonyl or RuO4 too far uphill, by about half of its enthalpy's mean size, so a lack of growth, or etching, may be false even where they agree. This model missed our pass mark against published processes (70% of each outcome right, and temperatures within 50 K, better than guessing their median and 75% in order). So did an earlier version, whose cases guided its changes. It ran at its own doses, on flat faces, and is fitted to no case, but wasn't built blind to any. Growth counted, self-limited or not, at any temperature that the paper tried, unless one foreign solid stayed favoured. The figures are rev-vdW-DF2's. Its new cases are too few for a pass. Of 6 processes that grew the metal, it grew it in 3, but all of those are just old cases with one more dose. In 6 that grew an oxide or a nitride, it grew no metal, but nothing else either. For 7 precursors, its temperatures of decomposition were a mean 219 K from the published ones (42% of the absolute temperature; +162 K with its sign), or 120 K (23%; +40 K) if their carbon can become graphite, against 85 K for guessing their median. Many of the published ones are only upper bounds, and one is disputed. On the old cases, which are no test of the changes, it grew the metal in 19 of the 24 that did (RPBE in 4, and rev-vdW-DF2 in 2 if every adsorbate crowds every other), and wrongly in 3 of the 11 that didn't. It was off by 78 K (16%; +58 K) in 18 lowest reported temperatures of growth, against 47 K for guessing, and by 267 K (50%; +255 K) in 8 of decomposition, or 126 K (24%; +37 K) with graphite, against 86 K. Temperatures outside 50 to 650 °C count as those ends, and without graphite 9 of the 15 precursors didn't decompose below 650 °C. Most of the processes that grew the metal burn the ligands of Ru, Rh or Ir, and none confirms the model's growth from a chloride, or of a silicide or an aluminide. The model also missed our pass mark on published processes for Co, Cu, Ni, Pt, W and four nitrides, with no silicide or aluminide among them. They were listed beforehand, but the model was then changed after runs on closely related cycles, and a few weren't calculated. In rev-vdW-DF2 it grew the metal in 13 of 15 that did (7 if every adsorbate crowds every other, and 4 in RPBE), though two of those were only a Cu precursor's own decomposition. The count stayed at 13 until more of nitrogen's steps were added, which made it 14, but that came after these results had been seen, so the gain is no test. It grew the metal in just 2 of 12 more that had been set aside as poorer tests. It grew a conducting nitride in 2 of 10 that did, and only from 450 °C. Of 28 that gave an oxide, another nitride or nothing, it wrongly grew the conductor in 11 (4 with that crowding), and nothing in 14. With O₂ or O₃ as the only co-reactant, all 12 processes of Co, Cu, Ni and W really gave oxides, but it gave the metal in 7. It was off by a mean 122 K (23% of the absolute temperature; +89 K with its sign) in 11 lowest reported temperatures of growth, most of all on the nitrides, against 79 K for guessing their median. In 11 temperatures of decomposition, many only bounds and none on Cu or Ni, it was off by 264 K (51%; +264 K), or 135 K (26%; +84 K) with graphite, against 66 K. Those figures count as 650 °C the 2 that didn't grow below that, and the 7 that didn't decompose (1 with graphite)."], "members": [{"member": "(CH3)2NNH2", "note": "None up to 923 K in rev-vdW-DF2, r²SCAN+rVV10, optB88-vdW and RPBE. The cycles already deposit from 823 K in rev-vdW-DF2 (solid C), 848 K in r²SCAN+rVV10 (solid C) and 798 K in optB88-vdW (solid C), and only the favouring of that solid keeps this from counting. How much of it would form wasn't calculated. The precursor's carbon has no sink in the model's main runs, so any that stays shuts the face, and limits the growth by assumption. A lack of deposition by the precursor alone, or a window's upper end, is therefore no sign that it's stable. In the other limit, if its carbon can also become graphite with no barrier, which may be too easy, the precursor alone first goes on depositing at 300 °C in rev-vdW-DF2. Only bare C atoms and chains become graphite, so any other fragments can jam the face, and delay that by over 100 K."}, {"member": "(CH3)3CNH2", "note": "None up to 923 K in rev-vdW-DF2, r²SCAN+rVV10, optB88-vdW and RPBE. The cycles already deposit from 898 K in r²SCAN+rVV10 (solid C), and only the favouring of that solid keeps this from counting. How much of it would form wasn't calculated. The precursor's carbon has no sink in the model's main runs, so any that stays shuts the face, and limits the growth by assumption. A lack of deposition by the precursor alone, or a window's upper end, is therefore no sign that it's stable. In the other limit, if its carbon can also become graphite with no barrier, which may be too easy, the precursor alone first goes on depositing at 300 °C in rev-vdW-DF2. Only bare C atoms and chains become graphite, so any other fragments can jam the face, and delay that by over 100 K."}, {"member": "CH3CH(CH3)OH", "note": "None up to 923 K in rev-vdW-DF2, r²SCAN+rVV10, optB88-vdW and RPBE. The cycles already deposit from 823 K in rev-vdW-DF2 (solid C), 848 K in r²SCAN+rVV10 (solid C) and 798 K in optB88-vdW (solid C), and only the favouring of that solid keeps this from counting. How much of it would form wasn't calculated. With no Hubbard U, rev-vdW-DF2 forms NiO from its elements with a static energy of -1.50 eV, 40% less in size than r²SCAN+rVV10's -2.51, so it may miss an oxide. The precursor's carbon has no sink in the model's main runs, so any that stays shuts the face, and limits the growth by assumption. A lack of deposition by the precursor alone, or a window's upper end, is therefore no sign that it's stable. In the other limit, if its carbon can also become graphite with no barrier, which may be too easy, the precursor alone first goes on depositing at 300 °C in rev-vdW-DF2. Only bare C atoms and chains become graphite, so any other fragments can jam the face, and delay that by over 100 K."}, {"member": "CH3CH2I and then H2", "note": "None up to 923 K in RPBE. The cycles already deposit from 473 K in rev-vdW-DF2 (solid C), 423 K in r²SCAN+rVV10 (solid C) and 423 K in optB88-vdW (solid C), and only the favouring of that solid keeps this from counting. How much of it would form wasn't calculated. At 350 °C rev-vdW-DF2 favours solid C after Ni(CH2CHCH2)Cp, by 1.00 eV an atom; and C after CH3CH2I, by 1.05 eV an atom. The model keeps such atoms on top, for another dose to remove, so a real film may be less pure, or that solid. The precursor's carbon has no sink in the model's main runs, so any that stays shuts the face, and limits the growth by assumption. A lack of deposition by the precursor alone, or a window's upper end, is therefore no sign that it's stable. In the other limit, if its carbon can also become graphite with no barrier, which may be too easy, the precursor alone first goes on depositing at 300 °C in rev-vdW-DF2. Only bare C atoms and chains become graphite, so any other fragments can jam the face, and delay that by over 100 K.", "rev-vdW-DF2": 548.0, "r²SCAN+rVV10": 523.0, "optB88-vdW": 548.0}, {"member": "CH3CH2OH", "note": "None up to 923 K in rev-vdW-DF2, r²SCAN+rVV10, optB88-vdW and RPBE. The cycles already deposit from 823 K in rev-vdW-DF2 (solid C), 848 K in r²SCAN+rVV10 (solid C) and 773 K in optB88-vdW (solid C), and only the favouring of that solid keeps this from counting. How much of it would form wasn't calculated. With no Hubbard U, rev-vdW-DF2 forms NiO from its elements with a static energy of -1.50 eV, 40% less in size than r²SCAN+rVV10's -2.51, so it may miss an oxide. The precursor's carbon has no sink in the model's main runs, so any that stays shuts the face, and limits the growth by assumption. A lack of deposition by the precursor alone, or a window's upper end, is therefore no sign that it's stable. In the other limit, if its carbon can also become graphite with no barrier, which may be too easy, the precursor alone first goes on depositing at 300 °C in rev-vdW-DF2. Only bare C atoms and chains become graphite, so any other fragments can jam the face, and delay that by over 100 K."}, {"member": "CH3OH", "note": "None up to 923 K in rev-vdW-DF2, r²SCAN+rVV10, optB88-vdW and RPBE. The cycles already deposit from 823 K in rev-vdW-DF2 (solid C), 823 K in r²SCAN+rVV10 (solid C) and 773 K in optB88-vdW (solid C), and only the favouring of that solid keeps this from counting. How much of it would form wasn't calculated. With no Hubbard U, rev-vdW-DF2 forms NiO from its elements with a static energy of -1.50 eV, 40% less in size than r²SCAN+rVV10's -2.51, so it may miss an oxide. The precursor's carbon has no sink in the model's main runs, so any that stays shuts the face, and limits the growth by assumption. A lack of deposition by the precursor alone, or a window's upper end, is therefore no sign that it's stable. In the other limit, if its carbon can also become graphite with no barrier, which may be too easy, the precursor alone first goes on depositing at 300 °C in rev-vdW-DF2. Only bare C atoms and chains become graphite, so any other fragments can jam the face, and delay that by over 100 K."}, {"member": "H2", "note": "None up to 923 K in RPBE. The cycles already deposit from 473 K in rev-vdW-DF2 (solid C) and 423 K in optB88-vdW (solid C), and only the favouring of that solid keeps this from counting. How much of it would form wasn't calculated. At 350 °C rev-vdW-DF2 favours solid C after Ni(CH2CHCH2)Cp, by 1.00 eV an atom. The model keeps such atoms on top, for another dose to remove, so a real film may be less pure, or that solid. The precursor's carbon has no sink in the model's main runs, so any that stays shuts the face, and limits the growth by assumption. A lack of deposition by the precursor alone, or a window's upper end, is therefore no sign that it's stable. In the other limit, if its carbon can also become graphite with no barrier, which may be too easy, the precursor alone first goes on depositing at 300 °C in rev-vdW-DF2. Only bare C atoms and chains become graphite, so any other fragments can jam the face, and delay that by over 100 K.", "rev-vdW-DF2": 548.0, "r²SCAN+rVV10": 423.0, "optB88-vdW": 548.0}, {"member": "H2O", "note": "None up to 923 K in RPBE. With shared crowding, 873 K. The cycles already deposit from 523 K in rev-vdW-DF2 (solid C), 548 K in r²SCAN+rVV10 (solid NiO) and 523 K in optB88-vdW (solid C), and only the favouring of that solid keeps this from counting. How much of it would form wasn't calculated. At 350 °C rev-vdW-DF2 favours solid C after Ni(CH2CHCH2)Cp, by 0.99 eV an atom. The model keeps such atoms on top, for another dose to remove, so a real film may be less pure, or that solid. With no Hubbard U, rev-vdW-DF2 forms NiO from its elements with a static energy of -1.50 eV, 40% less in size than r²SCAN+rVV10's -2.51, so it may miss an oxide. The precursor's carbon has no sink in the model's main runs, so any that stays shuts the face, and limits the growth by assumption. A lack of deposition by the precursor alone, or a window's upper end, is therefore no sign that it's stable. In the other limit, if its carbon can also become graphite with no barrier, which may be too easy, the precursor alone first goes on depositing at 300 °C in rev-vdW-DF2. Only bare C atoms and chains become graphite, so any other fragments can jam the face, and delay that by over 100 K.", "rev-vdW-DF2": 573.0, "r²SCAN+rVV10": 623.0, "optB88-vdW": 573.0}, {"member": "H2O2", "note": "None up to 923 K in RPBE. With shared crowding, 798 K. The cycles already deposit from 523 K in r²SCAN+rVV10 (solid C), and only the favouring of that solid keeps this from counting. How much of it would form wasn't calculated. At 325 °C rev-vdW-DF2 favours solid C after Ni(CH2CHCH2)Cp, by 0.93 eV an atom; and NiO after H2O2, by 0.12 eV an atom. The model keeps such atoms on top, for another dose to remove, so a real film may be less pure, or that solid. With no Hubbard U, rev-vdW-DF2 forms NiO from its elements with a static energy of -1.50 eV, 40% less in size than r²SCAN+rVV10's -2.51, so it may miss an oxide. The precursor's carbon has no sink in the model's main runs, so any that stays shuts the face, and limits the growth by assumption. A lack of deposition by the precursor alone, or a window's upper end, is therefore no sign that it's stable. In the other limit, if its carbon can also become graphite with no barrier, which may be too easy, the precursor alone first goes on depositing at 300 °C in rev-vdW-DF2. Only bare C atoms and chains become graphite, so any other fragments can jam the face, and delay that by over 100 K.", "rev-vdW-DF2": 523.0, "r²SCAN+rVV10": 548.0, "optB88-vdW": 548.0}, {"member": "HCHO", "note": "None up to 923 K in rev-vdW-DF2, r²SCAN+rVV10, optB88-vdW and RPBE. The cycles already deposit from 873 K in rev-vdW-DF2 (solid C), 473 K in r²SCAN+rVV10 (solid C) and 698 K in optB88-vdW (solid C), and only the favouring of that solid keeps this from counting. How much of it would form wasn't calculated. With no Hubbard U, rev-vdW-DF2 forms NiO from its elements with a static energy of -1.50 eV, 40% less in size than r²SCAN+rVV10's -2.51, so it may miss an oxide. The precursor's carbon has no sink in the model's main runs, so any that stays shuts the face, and limits the growth by assumption. A lack of deposition by the precursor alone, or a window's upper end, is therefore no sign that it's stable. In the other limit, if its carbon can also become graphite with no barrier, which may be too easy, the precursor alone first goes on depositing at 300 °C in rev-vdW-DF2. Only bare C atoms and chains become graphite, so any other fragments can jam the face, and delay that by over 100 K. "}, {"member": "HCOOH", "note": "None up to 923 K in RPBE. With shared crowding, 698 K. The cycles already deposit from 598 K in rev-vdW-DF2 (solid C), 523 K in r²SCAN+rVV10 (solid C) and 623 K in optB88-vdW (solid C), and only the favouring of that solid keeps this from counting. How much of it would form wasn't calculated. At 375 °C rev-vdW-DF2 favours solid C after Ni(CH2CHCH2)Cp, by 0.99 eV an atom. The model keeps such atoms on top, for another dose to remove, so a real film may be less pure, or that solid. With no Hubbard U, rev-vdW-DF2 forms NiO from its elements with a static energy of -1.50 eV, 40% less in size than r²SCAN+rVV10's -2.51, so it may miss an oxide. The precursor's carbon has no sink in the model's main runs, so any that stays shuts the face, and limits the growth by assumption. A lack of deposition by the precursor alone, or a window's upper end, is therefore no sign that it's stable. In the other limit, if its carbon can also become graphite with no barrier, which may be too easy, the precursor alone first goes on depositing at 300 °C in rev-vdW-DF2. Only bare C atoms and chains become graphite, so any other fragments can jam the face, and delay that by over 100 K.", "rev-vdW-DF2": 623.0, "r²SCAN+rVV10": 723.0, "optB88-vdW": 648.0}, {"member": "HI and then H2", "note": "None up to 923 K in RPBE. The cycles already deposit from 473 K in rev-vdW-DF2 (solid C), 423 K in r²SCAN+rVV10 (solid C) and 423 K in optB88-vdW (solid C), and only the favouring of that solid keeps this from counting. How much of it would form wasn't calculated. At 325 °C rev-vdW-DF2 favours solid C after Ni(CH2CHCH2)Cp, by 0.97 eV an atom; and C after HI, by 0.68 eV an atom. The model keeps such atoms on top, for another dose to remove, so a real film may be less pure, or that solid. The precursor's carbon has no sink in the model's main runs, so any that stays shuts the face, and limits the growth by assumption. A lack of deposition by the precursor alone, or a window's upper end, is therefore no sign that it's stable. In the other limit, if its carbon can also become graphite with no barrier, which may be too easy, the precursor alone first goes on depositing at 300 °C in rev-vdW-DF2. Only bare C atoms and chains become graphite, so any other fragments can jam the face, and delay that by over 100 K.", "rev-vdW-DF2": 548.0, "r²SCAN+rVV10": 523.0, "optB88-vdW": 548.0}, {"member": "N2H4", "note": "None up to 923 K in RPBE. With shared crowding, 698 K. The cycles already deposit from 548 K in rev-vdW-DF2 (solid C), 573 K in r²SCAN+rVV10 (solid C) and 548 K in optB88-vdW (solid C), and only the favouring of that solid keeps this from counting. How much of it would form wasn't calculated. At 350 °C rev-vdW-DF2 favours solid C after Ni(CH2CHCH2)Cp, by 1.00 eV an atom; and Ni3N (which is unstable to its elements at 300 °C, and so stands for an impure film) after N2H4, by 0.10 eV an atom. The model keeps such atoms on top, for another dose to remove, so a real film may be less pure, or that solid. The precursor's carbon has no sink in the model's main runs, so any that stays shuts the face, and limits the growth by assumption. A lack of deposition by the precursor alone, or a window's upper end, is therefore no sign that it's stable. In the other limit, if its carbon can also become graphite with no barrier, which may be too easy, the precursor alone first goes on depositing at 300 °C in rev-vdW-DF2. Only bare C atoms and chains become graphite, so any other fragments can jam the face, and delay that by over 100 K. Near or below the simulated amounts of N*, DFT's layers rebuild the face or react, so their saturation is unsure, and a real face may go on reacting.", "rev-vdW-DF2": 573.0, "r²SCAN+rVV10": 623.0, "optB88-vdW": 598.0}, {"member": "N2O", "note": "None up to 923 K in RPBE. With shared crowding, 798 K. The cycles already deposit from 548 K in rev-vdW-DF2 (solid C), 523 K in r²SCAN+rVV10 (solid C) and 548 K in optB88-vdW (solid C), and only the favouring of that solid keeps this from counting. How much of it would form wasn't calculated. At 350 °C rev-vdW-DF2 favours solid C after Ni(CH2CHCH2)Cp, by 0.92 eV an atom. The model keeps such atoms on top, for another dose to remove, so a real film may be less pure, or that solid. With no Hubbard U, rev-vdW-DF2 forms NiO from its elements with a static energy of -1.50 eV, 40% less in size than r²SCAN+rVV10's -2.51, so it may miss an oxide. The precursor's carbon has no sink in the model's main runs, so any that stays shuts the face, and limits the growth by assumption. A lack of deposition by the precursor alone, or a window's upper end, is therefore no sign that it's stable. In the other limit, if its carbon can also become graphite with no barrier, which may be too easy, the precursor alone first goes on depositing at 300 °C in rev-vdW-DF2. Only bare C atoms and chains become graphite, so any other fragments can jam the face, and delay that by over 100 K.", "rev-vdW-DF2": 573.0, "r²SCAN+rVV10": 548.0, "optB88-vdW": 573.0}, {"member": "NH3", "note": "None up to 923 K in RPBE. With shared crowding, 848 K. The cycles already deposit from 573 K in rev-vdW-DF2 (solid C), 623 K in r²SCAN+rVV10 (solid C) and 573 K in optB88-vdW (solid C), and only the favouring of that solid keeps this from counting. How much of it would form wasn't calculated. At 375 °C rev-vdW-DF2 favours solid C after Ni(CH2CHCH2)Cp, by 1.03 eV an atom; and Ni3N (which is unstable to its elements at 300 °C, and so stands for an impure film) after NH3, by 0.04 eV an atom. The model keeps such atoms on top, for another dose to remove, so a real film may be less pure, or that solid. The precursor's carbon has no sink in the model's main runs, so any that stays shuts the face, and limits the growth by assumption. A lack of deposition by the precursor alone, or a window's upper end, is therefore no sign that it's stable. In the other limit, if its carbon can also become graphite with no barrier, which may be too easy, the precursor alone first goes on depositing at 300 °C in rev-vdW-DF2. Only bare C atoms and chains become graphite, so any other fragments can jam the face, and delay that by over 100 K. Near or below the simulated amounts of N*, DFT's layers rebuild the face or react, so their saturation is unsure, and a real face may go on reacting.", "rev-vdW-DF2": 598.0, "r²SCAN+rVV10": 648.0, "optB88-vdW": 598.0}, {"member": "NH3 and then H2", "note": "None up to 923 K in RPBE. The cycles already deposit from 473 K in rev-vdW-DF2 (solid C), 423 K in r²SCAN+rVV10 (solid C) and 423 K in optB88-vdW (solid C), and only the favouring of that solid keeps this from counting. How much of it would form wasn't calculated. At 350 °C rev-vdW-DF2 favours solid C after Ni(CH2CHCH2)Cp, by 1.00 eV an atom; and Ni3N (which is unstable to its elements at 300 °C, and so stands for an impure film) after NH3, by 0.05 eV an atom. The model keeps such atoms on top, for another dose to remove, so a real film may be less pure, or that solid. The precursor's carbon has no sink in the model's main runs, so any that stays shuts the face, and limits the growth by assumption. A lack of deposition by the precursor alone, or a window's upper end, is therefore no sign that it's stable. In the other limit, if its carbon can also become graphite with no barrier, which may be too easy, the precursor alone first goes on depositing at 300 °C in rev-vdW-DF2. Only bare C atoms and chains become graphite, so any other fragments can jam the face, and delay that by over 100 K.", "rev-vdW-DF2": 548.0, "r²SCAN+rVV10": 523.0, "optB88-vdW": 548.0}, {"member": "O2", "note": "None up to 923 K in RPBE. With shared crowding, 798 K. The cycles already deposit from 498 K in rev-vdW-DF2 (solid C) and 498 K in r²SCAN+rVV10 (solid C), and only the favouring of that solid keeps this from counting. How much of it would form wasn't calculated. At 325 °C rev-vdW-DF2 favours solid C after Ni(CH2CHCH2)Cp, by 0.93 eV an atom; and NiO after O2, by 0.39 eV an atom. The model keeps such atoms on top, for another dose to remove, so a real film may be less pure, or that solid. With O2 or O3 alone, all 12 checked published processes of Co, Cu, Ni and W gave oxides, which can't grow in these cycles, so the growth of metallic Ni is probably false. With no Hubbard U, rev-vdW-DF2 forms NiO from its elements with a static energy of -1.50 eV, 40% less in size than r²SCAN+rVV10's -2.51, so it may miss an oxide. The precursor's carbon has no sink in the model's main runs, so any that stays shuts the face, and limits the growth by assumption. A lack of deposition by the precursor alone, or a window's upper end, is therefore no sign that it's stable. In the other limit, if its carbon can also become graphite with no barrier, which may be too easy, the precursor alone first goes on depositing at 300 °C in rev-vdW-DF2. Only bare C atoms and chains become graphite, so any other fragments can jam the face, and delay that by over 100 K. NiO leaves as fast as its vapour pressure in the model allows at 550 to 650 °C in RPBE. That rate is an upper bound, and the pressure can be several powers of ten off, so any etching, onset or end of growth there is unsure. Near or below the simulated amounts of O*, DFT's layers rebuild the face or react, so their saturation is unsure, and a real face may go on reacting.", "rev-vdW-DF2": 523.0, "r²SCAN+rVV10": 523.0, "optB88-vdW": 523.0}, {"member": "O2 and then CH3OH", "note": "None up to 923 K in RPBE. With shared crowding, 723 K. The cycles already deposit from 448 K in rev-vdW-DF2 (solid C), 473 K in r²SCAN+rVV10 (solid C) and 473 K in optB88-vdW (solid C), and only the favouring of that solid keeps this from counting. How much of it would form wasn't calculated. At 300 °C rev-vdW-DF2 favours solid C after Ni(CH2CHCH2)Cp, by 0.92 eV an atom; and NiO after O2, by 0.41 eV an atom; and C after CH3OH, by 0.58 eV an atom. The model keeps such atoms on top, for another dose to remove, so a real film may be less pure, or that solid. With no Hubbard U, rev-vdW-DF2 forms NiO from its elements with a static energy of -1.50 eV, 40% less in size than r²SCAN+rVV10's -2.51, so it may miss an oxide. The precursor's carbon has no sink in the model's main runs, so any that stays shuts the face, and limits the growth by assumption. A lack of deposition by the precursor alone, or a window's upper end, is therefore no sign that it's stable. In the other limit, if its carbon can also become graphite with no barrier, which may be too easy, the precursor alone first goes on depositing at 300 °C in rev-vdW-DF2. Only bare C atoms and chains become graphite, so any other fragments can jam the face, and delay that by over 100 K. NiO leaves as fast as its vapour pressure in the model allows at 550 to 650 °C in RPBE. That rate is an upper bound, and the pressure can be several powers of ten off, so any etching, onset or end of growth there is unsure. Near or below the simulated amounts of O*, DFT's layers rebuild the face or react, so their saturation is unsure, and a real face may go on reacting.", "rev-vdW-DF2": 473.0, "r²SCAN+rVV10": 523.0, "optB88-vdW": 523.0}, {"member": "O2 and then H2", "note": "None up to 923 K in RPBE. With shared crowding, 548 K. The cycles already deposit from 348 K in rev-vdW-DF2 (solid C), 348 K in r²SCAN+rVV10 (solid C) and 373 K in optB88-vdW (solid C), and only the favouring of that solid keeps this from counting. How much of it would form wasn't calculated. At 300 °C rev-vdW-DF2 favours solid C after Ni(CH2CHCH2)Cp, by 0.96 eV an atom; and NiO after O2, by 0.41 eV an atom. The model keeps such atoms on top, for another dose to remove, so a real film may be less pure, or that solid. With no Hubbard U, rev-vdW-DF2 forms NiO from its elements with a static energy of -1.50 eV, 40% less in size than r²SCAN+rVV10's -2.51, so it may miss an oxide. The precursor's carbon has no sink in the model's main runs, so any that stays shuts the face, and limits the growth by assumption. A lack of deposition by the precursor alone, or a window's upper end, is therefore no sign that it's stable. In the other limit, if its carbon can also become graphite with no barrier, which may be too easy, the precursor alone first goes on depositing at 300 °C in rev-vdW-DF2. Only bare C atoms and chains become graphite, so any other fragments can jam the face, and delay that by over 100 K. NiO leaves as fast as its vapour pressure in the model allows at 550 to 650 °C in RPBE. That rate is an upper bound, and the pressure can be several powers of ten off, so any etching, onset or end of growth there is unsure.", "rev-vdW-DF2": 398.0, "r²SCAN+rVV10": 373.0, "optB88-vdW": 498.0}, {"member": "O2 and then NH3", "note": "None up to 923 K in RPBE. With shared crowding, 648 K. The cycles already deposit from 473 K in rev-vdW-DF2 (solid C), 473 K in r²SCAN+rVV10 (solid C) and 498 K in optB88-vdW (solid C), and only the favouring of that solid keeps this from counting. How much of it would form wasn't calculated. At 325 °C rev-vdW-DF2 favours solid C after Ni(CH2CHCH2)Cp, by 0.93 eV an atom; and NiO after O2, by 0.39 eV an atom. The model keeps such atoms on top, for another dose to remove, so a real film may be less pure, or that solid. With no Hubbard U, rev-vdW-DF2 forms NiO from its elements with a static energy of -1.50 eV, 40% less in size than r²SCAN+rVV10's -2.51, so it may miss an oxide. The precursor's carbon has no sink in the model's main runs, so any that stays shuts the face, and limits the growth by assumption. A lack of deposition by the precursor alone, or a window's upper end, is therefore no sign that it's stable. In the other limit, if its carbon can also become graphite with no barrier, which may be too easy, the precursor alone first goes on depositing at 300 °C in rev-vdW-DF2. Only bare C atoms and chains become graphite, so any other fragments can jam the face, and delay that by over 100 K. NiO leaves as fast as its vapour pressure in the model allows at 550 to 650 °C in RPBE. That rate is an upper bound, and the pressure can be several powers of ten off, so any etching, onset or end of growth there is unsure. At 225 °C in r²SCAN+rVV10 the cycles don't settle, but swing, and their mean is given. Such swings need the model's uniform layer, and may not be real. Near or below the simulated amounts of O*, DFT's layers rebuild the face or react, so their saturation is unsure, and a real face may go on reacting.", "rev-vdW-DF2": 498.0, "r²SCAN+rVV10": 523.0, "optB88-vdW": 523.0}, {"member": "O3", "note": "None up to 923 K in RPBE. With shared crowding, 798 K. The cycles already deposit from 498 K in r²SCAN+rVV10 (solid C), and only the favouring of that solid keeps this from counting. How much of it would form wasn't calculated. At 325 °C rev-vdW-DF2 favours solid C after Ni(CH2CHCH2)Cp, by 0.93 eV an atom; and NiO after O3, by 0.43 eV an atom. The model keeps such atoms on top, for another dose to remove, so a real film may be less pure, or that solid. With O2 or O3 alone, all 12 checked published processes of Co, Cu, Ni and W gave oxides, which can't grow in these cycles, so the growth of metallic Ni is probably false. With no Hubbard U, rev-vdW-DF2 forms NiO from its elements with a static energy of -1.50 eV, 40% less in size than r²SCAN+rVV10's -2.51, so it may miss an oxide. The precursor's carbon has no sink in the model's main runs, so any that stays shuts the face, and limits the growth by assumption. A lack of deposition by the precursor alone, or a window's upper end, is therefore no sign that it's stable. In the other limit, if its carbon can also become graphite with no barrier, which may be too easy, the precursor alone first goes on depositing at 300 °C in rev-vdW-DF2. Only bare C atoms and chains become graphite, so any other fragments can jam the face, and delay that by over 100 K. NiO leaves as fast as its vapour pressure in the model allows at 550 to 650 °C in RPBE. That rate is an upper bound, and the pressure can be several powers of ten off, so any etching, onset or end of growth there is unsure. Near or below the simulated amounts of O*, DFT's layers rebuild the face or react, so their saturation is unsure, and a real face may go on reacting.", "rev-vdW-DF2": 498.0, "r²SCAN+rVV10": 523.0, "optB88-vdW": 523.0}, {"member": "O3 and then H2", "note": "None up to 923 K in RPBE. With shared crowding, 548 K. The cycles already deposit from 348 K in rev-vdW-DF2 (solid C), 348 K in r²SCAN+rVV10 (solid C) and 373 K in optB88-vdW (solid C), and only the favouring of that solid keeps this from counting. How much of it would form wasn't calculated. At 300 °C rev-vdW-DF2 favours solid C after Ni(CH2CHCH2)Cp, by 0.96 eV an atom; and NiO after O3, by 0.45 eV an atom. The model keeps such atoms on top, for another dose to remove, so a real film may be less pure, or that solid. With no Hubbard U, rev-vdW-DF2 forms NiO from its elements with a static energy of -1.50 eV, 40% less in size than r²SCAN+rVV10's -2.51, so it may miss an oxide. The precursor's carbon has no sink in the model's main runs, so any that stays shuts the face, and limits the growth by assumption. A lack of deposition by the precursor alone, or a window's upper end, is therefore no sign that it's stable. In the other limit, if its carbon can also become graphite with no barrier, which may be too easy, the precursor alone first goes on depositing at 300 °C in rev-vdW-DF2. Only bare C atoms and chains become graphite, so any other fragments can jam the face, and delay that by over 100 K. NiO leaves as fast as its vapour pressure in the model allows at 550 to 650 °C in RPBE. That rate is an upper bound, and the pressure can be several powers of ten off, so any etching, onset or end of growth there is unsure.", "rev-vdW-DF2": 398.0, "r²SCAN+rVV10": 373.0, "optB88-vdW": 498.0}, {"member": "chd", "note": "None up to 923 K in rev-vdW-DF2, r²SCAN+rVV10, optB88-vdW and RPBE. The cycles already deposit from 373 K in rev-vdW-DF2 (solid C), 423 K in r²SCAN+rVV10 (solid C) and 373 K in optB88-vdW (solid C), and only the favouring of that solid keeps this from counting. How much of it would form wasn't calculated. The precursor's carbon has no sink in the model's main runs, so any that stays shuts the face, and limits the growth by assumption. A lack of deposition by the precursor alone, or a window's upper end, is therefore no sign that it's stable. In the other limit, if its carbon can also become graphite with no barrier, which may be too easy, the precursor alone first goes on depositing at 300 °C in rev-vdW-DF2. Only bare C atoms and chains become graphite, so any other fragments can jam the face, and delay that by over 100 K."}], "agreement": {"margin": 25.0, "all methods": {"on_each_member's_sign": {"agree": 16, "disagree": 0}, "on_each_pair's_order": {"agree": 50, "disagree": 3, "too_close_to_tell": 67}}, "r²SCAN+rVV10 against rev-vdW-DF2": {"on_each_member's_sign": {"agree": 16, "disagree": 0}, "on_each_pair's_order": {"agree": 59, "disagree": 3, "too_close_to_tell": 58}, "mean_difference": 6.25, "mean_absolute_difference_as_percent_of_the_mean_size": 7.7, "mean_absolute_difference_in_changes_between_members_as_percent_of_their_mean_size": 80.2}, "optB88-vdW against rev-vdW-DF2": {"on_each_member's_sign": {"agree": 16, "disagree": 0}, "on_each_pair's_order": {"agree": 54, "disagree": 0, "too_close_to_tell": 66}, "mean_difference": 23.4, "mean_absolute_difference_as_percent_of_the_mean_size": 4.4, "mean_absolute_difference_in_changes_between_members_as_percent_of_their_mean_size": 46.9}}}, {"quantity": "the width of the film's window of self-limited growth up to 400 °C, in K (25 for each temperature in it)", "methods_and_checks": ["Our own mean-field simulations of thermal ALD on one face of the film, every 25 °C from 50 to 650 °C, with rate constants from plane-wave DFT: rev-vdW-DF2's structures and vibrations, and each functional's single points. Doses are 10 Pa of the precursor for 2 s and 100 Pa of each co-reactant for 10 s. optB88-vdW is close kin to rev-vdW-DF2, and RPBE has no dispersion, which can give a molecule a false barrier to landing. The model has only the film's own surface and buries free carbon only where a quantity says so, so it can miss the decomposition that ends a real window. It assumes that by-products never return, so that an uphill cycle can run, that a dose of Si or B limits itself, and that just one layer of a compound film can react in a cycle, and mixes freely. It also assumes that H and a co-reactant's own species don't crowd the precursor's, though in DFT's layers they do. Many windows rest on that, so a note gives rev-vdW-DF2's value with shared crowding where it differs. Each cycle has its own list of steps, whose choice can change a carbon-bearing precursor's growth hundreds of times, and decide whether there is any. A full layer can jam, since a step's products need their whole size in it, which can give a false lack of growth. Growth can be very sensitive to those sizes: making one residue 7% smaller cut one cycle's a hundredfold, and giving fragments that differ only in H their own sizes, in place of one, moved some onsets by over 200 K, in several functionals alike. Growth counts as the film's where it's near its composition, the precursor doesn't go on depositing with its residues, and no one foreign solid stays favoured, with over one atom a nm² of its foreign elements on the face, through all the doses (in unlimited growth, the precursor's) of the last cycle, or of most of the last ones where they swing. One usually is after some dose, so a real film may be impure. Growth doesn't count as self-limited where a longer dose of the precursor, or of a co-reactant with Al or Zn, was found to raise the deposit steeply, to several layers. All four functionals put every checked deposition from a halide, a carbonyl or RuO4 too far uphill, by about half of its enthalpy's mean size, so a lack of growth, or etching, may be false even where they agree. This model missed our pass mark against published processes (70% of each outcome right, and temperatures within 50 K, better than guessing their median and 75% in order). So did an earlier version, whose cases guided its changes. It ran at its own doses, on flat faces, and is fitted to no case, but wasn't built blind to any. Growth counted, self-limited or not, at any temperature that the paper tried, unless one foreign solid stayed favoured. The figures are rev-vdW-DF2's. Its new cases are too few for a pass. Of 6 processes that grew the metal, it grew it in 3, but all of those are just old cases with one more dose. In 6 that grew an oxide or a nitride, it grew no metal, but nothing else either. For 7 precursors, its temperatures of decomposition were a mean 219 K from the published ones (42% of the absolute temperature; +162 K with its sign), or 120 K (23%; +40 K) if their carbon can become graphite, against 85 K for guessing their median. Many of the published ones are only upper bounds, and one is disputed. On the old cases, which are no test of the changes, it grew the metal in 19 of the 24 that did (RPBE in 4, and rev-vdW-DF2 in 2 if every adsorbate crowds every other), and wrongly in 3 of the 11 that didn't. It was off by 78 K (16%; +58 K) in 18 lowest reported temperatures of growth, against 47 K for guessing, and by 267 K (50%; +255 K) in 8 of decomposition, or 126 K (24%; +37 K) with graphite, against 86 K. Temperatures outside 50 to 650 °C count as those ends, and without graphite 9 of the 15 precursors didn't decompose below 650 °C. Most of the processes that grew the metal burn the ligands of Ru, Rh or Ir, and none confirms the model's growth from a chloride, or of a silicide or an aluminide. The model also missed our pass mark on published processes for Co, Cu, Ni, Pt, W and four nitrides, with no silicide or aluminide among them. They were listed beforehand, but the model was then changed after runs on closely related cycles, and a few weren't calculated. In rev-vdW-DF2 it grew the metal in 13 of 15 that did (7 if every adsorbate crowds every other, and 4 in RPBE), though two of those were only a Cu precursor's own decomposition. The count stayed at 13 until more of nitrogen's steps were added, which made it 14, but that came after these results had been seen, so the gain is no test. It grew the metal in just 2 of 12 more that had been set aside as poorer tests. It grew a conducting nitride in 2 of 10 that did, and only from 450 °C. Of 28 that gave an oxide, another nitride or nothing, it wrongly grew the conductor in 11 (4 with that crowding), and nothing in 14. With O₂ or O₃ as the only co-reactant, all 12 processes of Co, Cu, Ni and W really gave oxides, but it gave the metal in 7. It was off by a mean 122 K (23% of the absolute temperature; +89 K with its sign) in 11 lowest reported temperatures of growth, most of all on the nitrides, against 79 K for guessing their median. In 11 temperatures of decomposition, many only bounds and none on Cu or Ni, it was off by 264 K (51%; +264 K), or 135 K (26%; +84 K) with graphite, against 66 K. Those figures count as 650 °C the 2 that didn't grow below that, and the 7 that didn't decompose (1 with graphite)."], "members": [{"member": "(CH3)2NNH2", "note": "The precursor's carbon has no sink in the model's main runs, so any that stays shuts the face, and limits the growth by assumption. A lack of deposition by the precursor alone, or a window's upper end, is therefore no sign that it's stable. In the other limit, if its carbon can also become graphite with no barrier, which may be too easy, the precursor alone first goes on depositing at 300 °C in rev-vdW-DF2. Only bare C atoms and chains become graphite, so any other fragments can jam the face, and delay that by over 100 K.", "rev-vdW-DF2": 0.0, "r²SCAN+rVV10": 0.0, "optB88-vdW": 0.0, "RPBE": 0.0}, {"member": "(CH3)3CNH2", "note": "The precursor's carbon has no sink in the model's main runs, so any that stays shuts the face, and limits the growth by assumption. A lack of deposition by the precursor alone, or a window's upper end, is therefore no sign that it's stable. In the other limit, if its carbon can also become graphite with no barrier, which may be too easy, the precursor alone first goes on depositing at 300 °C in rev-vdW-DF2. Only bare C atoms and chains become graphite, so any other fragments can jam the face, and delay that by over 100 K.", "rev-vdW-DF2": 0.0, "r²SCAN+rVV10": 0.0, "optB88-vdW": 0.0, "RPBE": 0.0}, {"member": "CH3CH(CH3)OH", "note": "With no Hubbard U, rev-vdW-DF2 forms NiO from its elements with a static energy of -1.50 eV, 40% less in size than r²SCAN+rVV10's -2.51, so it may miss an oxide. The precursor's carbon has no sink in the model's main runs, so any that stays shuts the face, and limits the growth by assumption. A lack of deposition by the precursor alone, or a window's upper end, is therefore no sign that it's stable. In the other limit, if its carbon can also become graphite with no barrier, which may be too easy, the precursor alone first goes on depositing at 300 °C in rev-vdW-DF2. Only bare C atoms and chains become graphite, so any other fragments can jam the face, and delay that by over 100 K.", "rev-vdW-DF2": 0.0, "r²SCAN+rVV10": 0.0, "optB88-vdW": 0.0, "RPBE": 0.0}, {"member": "CH3CH2I and then H2", "note": "The precursor's own deposition leaves 25 K of rev-vdW-DF2's window if its carbon can also become graphite with no barrier. At 350 °C rev-vdW-DF2 favours solid C after Ni(CH2CHCH2)Cp, by 1.00 eV an atom; and C after CH3CH2I, by 1.05 eV an atom. The model keeps such atoms on top, for another dose to remove, so a real film may be less pure, or that solid. The precursor's carbon has no sink in the model's main runs, so any that stays shuts the face, and limits the growth by assumption. A lack of deposition by the precursor alone, or a window's upper end, is therefore no sign that it's stable. In the other limit, if its carbon can also become graphite with no barrier, which may be too easy, the precursor alone first goes on depositing at 300 °C in rev-vdW-DF2. Only bare C atoms and chains become graphite, so any other fragments can jam the face, and delay that by over 100 K.", "rev-vdW-DF2": 150.0, "r²SCAN+rVV10": 175.0, "optB88-vdW": 150.0, "RPBE": 0.0}, {"member": "CH3CH2OH", "note": "With no Hubbard U, rev-vdW-DF2 forms NiO from its elements with a static energy of -1.50 eV, 40% less in size than r²SCAN+rVV10's -2.51, so it may miss an oxide. The precursor's carbon has no sink in the model's main runs, so any that stays shuts the face, and limits the growth by assumption. A lack of deposition by the precursor alone, or a window's upper end, is therefore no sign that it's stable. In the other limit, if its carbon can also become graphite with no barrier, which may be too easy, the precursor alone first goes on depositing at 300 °C in rev-vdW-DF2. Only bare C atoms and chains become graphite, so any other fragments can jam the face, and delay that by over 100 K.", "rev-vdW-DF2": 0.0, "r²SCAN+rVV10": 0.0, "optB88-vdW": 0.0, "RPBE": 0.0}, {"member": "CH3OH", "note": "With no Hubbard U, rev-vdW-DF2 forms NiO from its elements with a static energy of -1.50 eV, 40% less in size than r²SCAN+rVV10's -2.51, so it may miss an oxide. The precursor's carbon has no sink in the model's main runs, so any that stays shuts the face, and limits the growth by assumption. A lack of deposition by the precursor alone, or a window's upper end, is therefore no sign that it's stable. In the other limit, if its carbon can also become graphite with no barrier, which may be too easy, the precursor alone first goes on depositing at 300 °C in rev-vdW-DF2. Only bare C atoms and chains become graphite, so any other fragments can jam the face, and delay that by over 100 K.", "rev-vdW-DF2": 0.0, "r²SCAN+rVV10": 0.0, "optB88-vdW": 0.0, "RPBE": 0.0}, {"member": "H2", "note": "The precursor's own deposition leaves 25 K of rev-vdW-DF2's window if its carbon can also become graphite with no barrier. At 350 °C rev-vdW-DF2 favours solid C after Ni(CH2CHCH2)Cp, by 1.00 eV an atom. The model keeps such atoms on top, for another dose to remove, so a real film may be less pure, or that solid. The precursor's carbon has no sink in the model's main runs, so any that stays shuts the face, and limits the growth by assumption. A lack of deposition by the precursor alone, or a window's upper end, is therefore no sign that it's stable. In the other limit, if its carbon can also become graphite with no barrier, which may be too easy, the precursor alone first goes on depositing at 300 °C in rev-vdW-DF2. Only bare C atoms and chains become graphite, so any other fragments can jam the face, and delay that by over 100 K.", "rev-vdW-DF2": 150.0, "r²SCAN+rVV10": 200.0, "optB88-vdW": 150.0, "RPBE": 0.0}, {"member": "H2O", "note": "With shared crowding, 0 K. The precursor's own deposition leaves 0 K of rev-vdW-DF2's window if its carbon can also become graphite with no barrier. At 350 °C rev-vdW-DF2 favours solid C after Ni(CH2CHCH2)Cp, by 0.99 eV an atom. The model keeps such atoms on top, for another dose to remove, so a real film may be less pure, or that solid. With no Hubbard U, rev-vdW-DF2 forms NiO from its elements with a static energy of -1.50 eV, 40% less in size than r²SCAN+rVV10's -2.51, so it may miss an oxide. The precursor's carbon has no sink in the model's main runs, so any that stays shuts the face, and limits the growth by assumption. A lack of deposition by the precursor alone, or a window's upper end, is therefore no sign that it's stable. In the other limit, if its carbon can also become graphite with no barrier, which may be too easy, the precursor alone first goes on depositing at 300 °C in rev-vdW-DF2. Only bare C atoms and chains become graphite, so any other fragments can jam the face, and delay that by over 100 K.", "rev-vdW-DF2": 125.0, "r²SCAN+rVV10": 75.0, "optB88-vdW": 125.0, "RPBE": 0.0}, {"member": "H2O2", "note": "With shared crowding, 0 K. The precursor's own deposition leaves 50 K of rev-vdW-DF2's window if its carbon can also become graphite with no barrier. At 325 °C rev-vdW-DF2 favours solid C after Ni(CH2CHCH2)Cp, by 0.93 eV an atom; and NiO after H2O2, by 0.12 eV an atom. The model keeps such atoms on top, for another dose to remove, so a real film may be less pure, or that solid. With no Hubbard U, rev-vdW-DF2 forms NiO from its elements with a static energy of -1.50 eV, 40% less in size than r²SCAN+rVV10's -2.51, so it may miss an oxide. The precursor's carbon has no sink in the model's main runs, so any that stays shuts the face, and limits the growth by assumption. A lack of deposition by the precursor alone, or a window's upper end, is therefore no sign that it's stable. In the other limit, if its carbon can also become graphite with no barrier, which may be too easy, the precursor alone first goes on depositing at 300 °C in rev-vdW-DF2. Only bare C atoms and chains become graphite, so any other fragments can jam the face, and delay that by over 100 K.", "rev-vdW-DF2": 175.0, "r²SCAN+rVV10": 150.0, "optB88-vdW": 150.0, "RPBE": 0.0}, {"member": "HCHO", "note": "With no Hubbard U, rev-vdW-DF2 forms NiO from its elements with a static energy of -1.50 eV, 40% less in size than r²SCAN+rVV10's -2.51, so it may miss an oxide. The precursor's carbon has no sink in the model's main runs, so any that stays shuts the face, and limits the growth by assumption. A lack of deposition by the precursor alone, or a window's upper end, is therefore no sign that it's stable. In the other limit, if its carbon can also become graphite with no barrier, which may be too easy, the precursor alone first goes on depositing at 300 °C in rev-vdW-DF2. Only bare C atoms and chains become graphite, so any other fragments can jam the face, and delay that by over 100 K. ", "rev-vdW-DF2": 0.0, "r²SCAN+rVV10": 0.0, "optB88-vdW": 0.0, "RPBE": 0.0}, {"member": "HCOOH", "note": "With shared crowding, 0 K. The precursor's own deposition leaves 0 K of rev-vdW-DF2's window if its carbon can also become graphite with no barrier. At 375 °C rev-vdW-DF2 favours solid C after Ni(CH2CHCH2)Cp, by 0.99 eV an atom. The model keeps such atoms on top, for another dose to remove, so a real film may be less pure, or that solid. With no Hubbard U, rev-vdW-DF2 forms NiO from its elements with a static energy of -1.50 eV, 40% less in size than r²SCAN+rVV10's -2.51, so it may miss an oxide. The precursor's carbon has no sink in the model's main runs, so any that stays shuts the face, and limits the growth by assumption. A lack of deposition by the precursor alone, or a window's upper end, is therefore no sign that it's stable. In the other limit, if its carbon can also become graphite with no barrier, which may be too easy, the precursor alone first goes on depositing at 300 °C in rev-vdW-DF2. Only bare C atoms and chains become graphite, so any other fragments can jam the face, and delay that by over 100 K.", "rev-vdW-DF2": 75.0, "r²SCAN+rVV10": 0.0, "optB88-vdW": 50.0, "RPBE": 0.0}, {"member": "HI and then H2", "note": "With shared crowding, 25 K. The precursor's own deposition leaves 25 K of rev-vdW-DF2's window if its carbon can also become graphite with no barrier. At 325 °C rev-vdW-DF2 favours solid C after Ni(CH2CHCH2)Cp, by 0.97 eV an atom; and C after HI, by 0.68 eV an atom. The model keeps such atoms on top, for another dose to remove, so a real film may be less pure, or that solid. The precursor's carbon has no sink in the model's main runs, so any that stays shuts the face, and limits the growth by assumption. A lack of deposition by the precursor alone, or a window's upper end, is therefore no sign that it's stable. In the other limit, if its carbon can also become graphite with no barrier, which may be too easy, the precursor alone first goes on depositing at 300 °C in rev-vdW-DF2. Only bare C atoms and chains become graphite, so any other fragments can jam the face, and delay that by over 100 K.", "rev-vdW-DF2": 125.0, "r²SCAN+rVV10": 150.0, "optB88-vdW": 75.0, "RPBE": 0.0}, {"member": "N2H4", "note": "With shared crowding, 0 K. The precursor's own deposition leaves 0 K of rev-vdW-DF2's window if its carbon can also become graphite with no barrier. At 350 °C rev-vdW-DF2 favours solid C after Ni(CH2CHCH2)Cp, by 1.00 eV an atom; and Ni3N (which is unstable to its elements at 300 °C, and so stands for an impure film) after N2H4, by 0.10 eV an atom. The model keeps such atoms on top, for another dose to remove, so a real film may be less pure, or that solid. The precursor's carbon has no sink in the model's main runs, so any that stays shuts the face, and limits the growth by assumption. A lack of deposition by the precursor alone, or a window's upper end, is therefore no sign that it's stable. In the other limit, if its carbon can also become graphite with no barrier, which may be too easy, the precursor alone first goes on depositing at 300 °C in rev-vdW-DF2. Only bare C atoms and chains become graphite, so any other fragments can jam the face, and delay that by over 100 K. Near or below the simulated amounts of N*, DFT's layers rebuild the face or react, so their saturation is unsure, and a real face may go on reacting.", "rev-vdW-DF2": 125.0, "r²SCAN+rVV10": 75.0, "optB88-vdW": 100.0, "RPBE": 0.0}, {"member": "N2O", "note": "With shared crowding, 0 K. The precursor's own deposition leaves 0 K of rev-vdW-DF2's window if its carbon can also become graphite with no barrier. At 350 °C rev-vdW-DF2 favours solid C after Ni(CH2CHCH2)Cp, by 0.92 eV an atom. The model keeps such atoms on top, for another dose to remove, so a real film may be less pure, or that solid. With no Hubbard U, rev-vdW-DF2 forms NiO from its elements with a static energy of -1.50 eV, 40% less in size than r²SCAN+rVV10's -2.51, so it may miss an oxide. The precursor's carbon has no sink in the model's main runs, so any that stays shuts the face, and limits the growth by assumption. A lack of deposition by the precursor alone, or a window's upper end, is therefore no sign that it's stable. In the other limit, if its carbon can also become graphite with no barrier, which may be too easy, the precursor alone first goes on depositing at 300 °C in rev-vdW-DF2. Only bare C atoms and chains become graphite, so any other fragments can jam the face, and delay that by over 100 K.", "rev-vdW-DF2": 125.0, "r²SCAN+rVV10": 150.0, "optB88-vdW": 125.0, "RPBE": 0.0}, {"member": "NH3", "note": "With shared crowding, 0 K. The precursor's own deposition leaves 0 K of rev-vdW-DF2's window if its carbon can also become graphite with no barrier. At 375 °C rev-vdW-DF2 favours solid C after Ni(CH2CHCH2)Cp, by 1.03 eV an atom; and Ni3N (which is unstable to its elements at 300 °C, and so stands for an impure film) after NH3, by 0.04 eV an atom. The model keeps such atoms on top, for another dose to remove, so a real film may be less pure, or that solid. The precursor's carbon has no sink in the model's main runs, so any that stays shuts the face, and limits the growth by assumption. A lack of deposition by the precursor alone, or a window's upper end, is therefore no sign that it's stable. In the other limit, if its carbon can also become graphite with no barrier, which may be too easy, the precursor alone first goes on depositing at 300 °C in rev-vdW-DF2. Only bare C atoms and chains become graphite, so any other fragments can jam the face, and delay that by over 100 K. Near or below the simulated amounts of N*, DFT's layers rebuild the face or react, so their saturation is unsure, and a real face may go on reacting.", "rev-vdW-DF2": 100.0, "r²SCAN+rVV10": 50.0, "optB88-vdW": 100.0, "RPBE": 0.0}, {"member": "NH3 and then H2", "note": "The precursor's own deposition leaves 25 K of rev-vdW-DF2's window if its carbon can also become graphite with no barrier. At 350 °C rev-vdW-DF2 favours solid C after Ni(CH2CHCH2)Cp, by 1.00 eV an atom; and Ni3N (which is unstable to its elements at 300 °C, and so stands for an impure film) after NH3, by 0.05 eV an atom. The model keeps such atoms on top, for another dose to remove, so a real film may be less pure, or that solid. The precursor's carbon has no sink in the model's main runs, so any that stays shuts the face, and limits the growth by assumption. A lack of deposition by the precursor alone, or a window's upper end, is therefore no sign that it's stable. In the other limit, if its carbon can also become graphite with no barrier, which may be too easy, the precursor alone first goes on depositing at 300 °C in rev-vdW-DF2. Only bare C atoms and chains become graphite, so any other fragments can jam the face, and delay that by over 100 K.", "rev-vdW-DF2": 150.0, "r²SCAN+rVV10": 175.0, "optB88-vdW": 150.0, "RPBE": 0.0}, {"member": "O2", "note": "With shared crowding, 0 K. The precursor's own deposition leaves 50 K of rev-vdW-DF2's window if its carbon can also become graphite with no barrier. At 325 °C rev-vdW-DF2 favours solid C after Ni(CH2CHCH2)Cp, by 0.93 eV an atom; and NiO after O2, by 0.39 eV an atom. The model keeps such atoms on top, for another dose to remove, so a real film may be less pure, or that solid. With O2 or O3 alone, all 12 checked published processes of Co, Cu, Ni and W gave oxides, which can't grow in these cycles, so the growth of metallic Ni is probably false. With no Hubbard U, rev-vdW-DF2 forms NiO from its elements with a static energy of -1.50 eV, 40% less in size than r²SCAN+rVV10's -2.51, so it may miss an oxide. The precursor's carbon has no sink in the model's main runs, so any that stays shuts the face, and limits the growth by assumption. A lack of deposition by the precursor alone, or a window's upper end, is therefore no sign that it's stable. In the other limit, if its carbon can also become graphite with no barrier, which may be too easy, the precursor alone first goes on depositing at 300 °C in rev-vdW-DF2. Only bare C atoms and chains become graphite, so any other fragments can jam the face, and delay that by over 100 K. NiO leaves as fast as its vapour pressure in the model allows at 550 to 650 °C in RPBE. That rate is an upper bound, and the pressure can be several powers of ten off, so any etching, onset or end of growth there is unsure. Near or below the simulated amounts of O*, DFT's layers rebuild the face or react, so their saturation is unsure, and a real face may go on reacting.", "rev-vdW-DF2": 175.0, "r²SCAN+rVV10": 175.0, "optB88-vdW": 175.0, "RPBE": 0.0}, {"member": "O2 and then CH3OH", "note": "With shared crowding, 0 K. The precursor's own deposition leaves 100 K of rev-vdW-DF2's window if its carbon can also become graphite with no barrier. At 300 °C rev-vdW-DF2 favours solid C after Ni(CH2CHCH2)Cp, by 0.92 eV an atom; and NiO after O2, by 0.41 eV an atom; and C after CH3OH, by 0.58 eV an atom. The model keeps such atoms on top, for another dose to remove, so a real film may be less pure, or that solid. With no Hubbard U, rev-vdW-DF2 forms NiO from its elements with a static energy of -1.50 eV, 40% less in size than r²SCAN+rVV10's -2.51, so it may miss an oxide. The precursor's carbon has no sink in the model's main runs, so any that stays shuts the face, and limits the growth by assumption. A lack of deposition by the precursor alone, or a window's upper end, is therefore no sign that it's stable. In the other limit, if its carbon can also become graphite with no barrier, which may be too easy, the precursor alone first goes on depositing at 300 °C in rev-vdW-DF2. Only bare C atoms and chains become graphite, so any other fragments can jam the face, and delay that by over 100 K. NiO leaves as fast as its vapour pressure in the model allows at 550 to 650 °C in RPBE. That rate is an upper bound, and the pressure can be several powers of ten off, so any etching, onset or end of growth there is unsure. Near or below the simulated amounts of O*, DFT's layers rebuild the face or react, so their saturation is unsure, and a real face may go on reacting.", "rev-vdW-DF2": 225.0, "r²SCAN+rVV10": 175.0, "optB88-vdW": 175.0, "RPBE": 0.0}, {"member": "O2 and then H2", "note": "With shared crowding, 150 K. The precursor's own deposition leaves 100 K of rev-vdW-DF2's window if its carbon can also become graphite with no barrier. At 300 °C rev-vdW-DF2 favours solid C after Ni(CH2CHCH2)Cp, by 0.96 eV an atom; and NiO after O2, by 0.41 eV an atom. The model keeps such atoms on top, for another dose to remove, so a real film may be less pure, or that solid. With no Hubbard U, rev-vdW-DF2 forms NiO from its elements with a static energy of -1.50 eV, 40% less in size than r²SCAN+rVV10's -2.51, so it may miss an oxide. The precursor's carbon has no sink in the model's main runs, so any that stays shuts the face, and limits the growth by assumption. A lack of deposition by the precursor alone, or a window's upper end, is therefore no sign that it's stable. In the other limit, if its carbon can also become graphite with no barrier, which may be too easy, the precursor alone first goes on depositing at 300 °C in rev-vdW-DF2. Only bare C atoms and chains become graphite, so any other fragments can jam the face, and delay that by over 100 K. NiO leaves as fast as its vapour pressure in the model allows at 550 to 650 °C in RPBE. That rate is an upper bound, and the pressure can be several powers of ten off, so any etching, onset or end of growth there is unsure.", "rev-vdW-DF2": 225.0, "r²SCAN+rVV10": 325.0, "optB88-vdW": 200.0, "RPBE": 0.0}, {"member": "O2 and then NH3", "note": "With shared crowding, 50 K. The precursor's own deposition leaves 75 K of rev-vdW-DF2's window if its carbon can also become graphite with no barrier. At 325 °C rev-vdW-DF2 favours solid C after Ni(CH2CHCH2)Cp, by 0.93 eV an atom; and NiO after O2, by 0.39 eV an atom. The model keeps such atoms on top, for another dose to remove, so a real film may be less pure, or that solid. With no Hubbard U, rev-vdW-DF2 forms NiO from its elements with a static energy of -1.50 eV, 40% less in size than r²SCAN+rVV10's -2.51, so it may miss an oxide. The precursor's carbon has no sink in the model's main runs, so any that stays shuts the face, and limits the growth by assumption. A lack of deposition by the precursor alone, or a window's upper end, is therefore no sign that it's stable. In the other limit, if its carbon can also become graphite with no barrier, which may be too easy, the precursor alone first goes on depositing at 300 °C in rev-vdW-DF2. Only bare C atoms and chains become graphite, so any other fragments can jam the face, and delay that by over 100 K. NiO leaves as fast as its vapour pressure in the model allows at 550 to 650 °C in RPBE. That rate is an upper bound, and the pressure can be several powers of ten off, so any etching, onset or end of growth there is unsure. At 225 °C in r²SCAN+rVV10 the cycles don't settle, but swing, and their mean is given. Such swings need the model's uniform layer, and may not be real. Near or below the simulated amounts of O*, DFT's layers rebuild the face or react, so their saturation is unsure, and a real face may go on reacting.", "rev-vdW-DF2": 200.0, "r²SCAN+rVV10": 175.0, "optB88-vdW": 175.0, "RPBE": 0.0}, {"member": "O3", "note": "With shared crowding, 0 K. The precursor's own deposition leaves 75 K of rev-vdW-DF2's window if its carbon can also become graphite with no barrier. At 325 °C rev-vdW-DF2 favours solid C after Ni(CH2CHCH2)Cp, by 0.93 eV an atom; and NiO after O3, by 0.43 eV an atom. The model keeps such atoms on top, for another dose to remove, so a real film may be less pure, or that solid. With O2 or O3 alone, all 12 checked published processes of Co, Cu, Ni and W gave oxides, which can't grow in these cycles, so the growth of metallic Ni is probably false. With no Hubbard U, rev-vdW-DF2 forms NiO from its elements with a static energy of -1.50 eV, 40% less in size than r²SCAN+rVV10's -2.51, so it may miss an oxide. The precursor's carbon has no sink in the model's main runs, so any that stays shuts the face, and limits the growth by assumption. A lack of deposition by the precursor alone, or a window's upper end, is therefore no sign that it's stable. In the other limit, if its carbon can also become graphite with no barrier, which may be too easy, the precursor alone first goes on depositing at 300 °C in rev-vdW-DF2. Only bare C atoms and chains become graphite, so any other fragments can jam the face, and delay that by over 100 K. NiO leaves as fast as its vapour pressure in the model allows at 550 to 650 °C in RPBE. That rate is an upper bound, and the pressure can be several powers of ten off, so any etching, onset or end of growth there is unsure. Near or below the simulated amounts of O*, DFT's layers rebuild the face or react, so their saturation is unsure, and a real face may go on reacting.", "rev-vdW-DF2": 200.0, "r²SCAN+rVV10": 175.0, "optB88-vdW": 175.0, "RPBE": 0.0}, {"member": "O3 and then H2", "note": "With shared crowding, 150 K. The precursor's own deposition leaves 100 K of rev-vdW-DF2's window if its carbon can also become graphite with no barrier. At 300 °C rev-vdW-DF2 favours solid C after Ni(CH2CHCH2)Cp, by 0.96 eV an atom; and NiO after O3, by 0.45 eV an atom. The model keeps such atoms on top, for another dose to remove, so a real film may be less pure, or that solid. With no Hubbard U, rev-vdW-DF2 forms NiO from its elements with a static energy of -1.50 eV, 40% less in size than r²SCAN+rVV10's -2.51, so it may miss an oxide. The precursor's carbon has no sink in the model's main runs, so any that stays shuts the face, and limits the growth by assumption. A lack of deposition by the precursor alone, or a window's upper end, is therefore no sign that it's stable. In the other limit, if its carbon can also become graphite with no barrier, which may be too easy, the precursor alone first goes on depositing at 300 °C in rev-vdW-DF2. Only bare C atoms and chains become graphite, so any other fragments can jam the face, and delay that by over 100 K. NiO leaves as fast as its vapour pressure in the model allows at 550 to 650 °C in RPBE. That rate is an upper bound, and the pressure can be several powers of ten off, so any etching, onset or end of growth there is unsure.", "rev-vdW-DF2": 225.0, "r²SCAN+rVV10": 325.0, "optB88-vdW": 200.0, "RPBE": 0.0}, {"member": "chd", "note": "The precursor's carbon has no sink in the model's main runs, so any that stays shuts the face, and limits the growth by assumption. A lack of deposition by the precursor alone, or a window's upper end, is therefore no sign that it's stable. In the other limit, if its carbon can also become graphite with no barrier, which may be too easy, the precursor alone first goes on depositing at 300 °C in rev-vdW-DF2. Only bare C atoms and chains become graphite, so any other fragments can jam the face, and delay that by over 100 K.", "rev-vdW-DF2": 0.0, "r²SCAN+rVV10": 0.0, "optB88-vdW": 0.0, "RPBE": 0.0}], "agreement": {"margin": 25.0, "all methods but RPBE": {"on_each_member's_sign": {"agree": 15, "disagree": 0, "too_close_to_tell": 8}, "on_each_pair's_order": {"agree": 153, "disagree": 1, "too_close_to_tell": 99}}, "all methods": {"on_each_member's_sign": {"agree": 0, "disagree": 0, "too_close_to_tell": 23}, "on_each_pair's_order": {"agree": 0, "disagree": 1, "too_close_to_tell": 252}}, "r²SCAN+rVV10 against rev-vdW-DF2": {"on_each_member's_sign": {"agree": 15, "disagree": 0, "too_close_to_tell": 8}, "on_each_pair's_order": {"agree": 157, "disagree": 0, "too_close_to_tell": 96}, "mean_difference": 0.0, "mean_absolute_difference_as_percent_of_the_mean_size": 27.5, "mean_absolute_difference_in_changes_between_members_as_percent_of_their_mean_size": 50.1}, "optB88-vdW against rev-vdW-DF2": {"on_each_member's_sign": {"agree": 16, "disagree": 0, "too_close_to_tell": 7}, "on_each_pair's_order": {"agree": 169, "disagree": 0, "too_close_to_tell": 84}, "mean_difference": -12.0, "mean_absolute_difference_as_percent_of_the_mean_size": 10.8, "mean_absolute_difference_in_changes_between_members_as_percent_of_their_mean_size": 17.2}, "RPBE against rev-vdW-DF2": {"on_each_member's_sign": {"agree": 0, "disagree": 0, "too_close_to_tell": 23}, "on_each_pair's_order": {"agree": 0, "disagree": 0, "too_close_to_tell": 253}, "mean_difference": -111.0, "mean_absolute_difference_as_percent_of_the_mean_size": 100.0, "mean_absolute_difference_in_changes_between_members_as_percent_of_their_mean_size": 100.0}}}]}